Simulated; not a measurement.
{"property": "nucleation of a metal on a surface: a small cluster, flat against heaped", "metal": "Mn", "atoms": 2, "substrate": "Al(111)", "series": ["Mn clusters on Al(111), by the number of atoms", "Clusters of 2 atoms on Al(111), by the metal", "Clusters of 2 Mn atoms, by the substrate"], "slab": "The slab was cut from the bulk crystal, and its lowest 32 atoms are held. Its cell has 64 atoms.", "method": "Plane-wave PAW DFT, with a dipole correction, a 3×3 k-mesh and 0.15 eV of Gaussian smearing, from which the energies are extrapolated to none. r²SCAN+rVV10 (cutoff 510 eV) chose the structures. RPBE (420 eV) and PBEsol (420 eV) relaxed those again wherever they give a value, with no wider search. Each of these has its own lattice constant. In the DFT code each final energy had a search for lower electronic states with collinear spins, which doesn't try every magnetic order. There is no spin–orbit, zero-point or thermal term, and no vibrations were calculated. The free atom is in each method's lowest state, which needn't be the real atom's.", "search": "The learned potentials PET-MAD-S v1.6.0 and PET-OMat-S v1.0.0 (with D3) relaxed 200 random, grown and altered starts, and any that split or came within 4.3 Å of its periodic image was dropped. r²SCAN+rVV10 at 450 eV on a 2×2 k-mesh shifted off Γ began to relax 7 of their low structures, and went on with 5, of which 3 had the full settings. A potential also chose some of the relaxations' steps, but every structure here ends on DFT's own forces (at most 0.06 eV/Å, or 0.08 in the other relaxed methods).", "definitions": "A cluster is heaped if an atom sits on top of others, or stands over 1.2 Å above one and clearly further from the slab, so an upright one counts. Any other is called flat, and can be tilted, puckered or even three-dimensional. Either may be a saddle. One under which a bond of the slab has parted counts apart, as reacted. Reactions, alloying and defects weren't searched for. But for their difference, the energies are of the lower of flat and heaped, and a positive binding is a gain.", "known_errors": "This method missed our own marks against measurements. In r²SCAN+rVV10, dimers' binding on metals had a median error of 47% (0.09 eV; always guessing the measured median gives 34%), too strong in 6 of 14, with the right sign in 10 of 11 changes over 0.1 eV. Lone atoms' binding, nearly all on metals, had a median error of 26% (0.53 eV; always guessing the measured median gives 15%), too strong in 21 of 26, with the right sign in 48 of 62 changes over 0.1 eV. Whether the flat cluster of six is the lower gave the observed wetting in 50 of 59 pairs, and wrongly said 'wets' in 9 and 'does not wet' in 0, while guessing that metals alone are wetted gets 50. No nitride, silica or passivated face was among these. A search of twice the effort from another seed, on 25 random pairs of this sort, ended over 0.1 eV lower for 8 of 129 structures and as much higher for 1 (by at most 1.2 eV, or 11% of that one's binding against free atoms). It found 6 forms that the first hadn't, and missed 3. With a denser mesh (and a metal one layer thicker) or a wider sheet, the binding per atom of 12 clusters of four against free atoms moved by at most 0.09 eV (2%). Heaped less flat moved by at most 0.11 eV (10% of its mean size), but for one case whose new search missed the lowest heap, by 2.0 eV.", "doubts": ["Some of these results are doubtful; see the notes after them."], "energies_eV": {"binding per atom, against lone adatoms": {"r²SCAN+rVV10": 0.22, "RPBE": 0.26, "PBEsol": 0.37}, "binding of the last atom, against a lone adatom": {"r²SCAN+rVV10": 0.44, "RPBE": 0.52, "PBEsol": 0.75}, "binding per atom, against free atoms": {"r²SCAN+rVV10": 2.36, "RPBE": 2.11, "PBEsol": 2.89}}, "agreement_on_the_sign": {"binding per atom, against lone adatoms": "all 3 methods agree"}, "changes_of_form": ["The methods' values for the flat cluster are of unlike magnetic states, whose atoms' moments sum to 0.0 μB in r²SCAN+rVV10, 7.9 μB in RPBE and 7.3 μB in PBEsol."], "forms_not_found": {"heaped": "The potentials' search gave no heaped structure, so DFT tried none."}, "reacted_over_the_lowest_intact_in_r²SCAN+rVV10_eV": -0.88, "structures_in_r²SCAN+rVV10": {"surface_cell_ang": [[11.28, 0.0], [5.64, 9.77]], "flat": {"shape": "a line", "raised_atoms": 0, "distances_between_neighbours_ang": [2.65], "each_atom's_nearest_in_the_slab_ang": ["Al 2.58, Al 2.59, Al 2.88", "Al 2.58, Al 2.61, Al 2.76"], "heights_over_the_clean_slab's_highest_atom_but_H_ang": [1.91, 1.91], "largest_move_of_a_slab_atom_but_H_ang": 0.28, "atoms'_Hirshfeld_moments_muB": [4.5, -4.5], "moment_of_the_cell_muB": 0.0, "work_function_eV": 3.95, "binding_within_the_cluster_lifted_off_and_frozen_eV": 0.6, "binding_of_that_frozen_cluster_to_the_slab_eV": 4.12, "distance_to_its_periodic_image_ang": 9.0, "atoms_from_its_middle_ang": ["Mn 1.19 0.58 0.00", "Mn -1.19 -0.58 0.00"], "nearest_slab_atoms_ang": ["Al 2.81 0.42 -2.00", "Al -1.64 -2.16 -2.00", "Al -0.23 0.50 -2.16", "Al -2.99 0.40 -1.85", "Al 1.28 2.82 -1.82", "Al 1.19 -1.91 -1.72"]}, "reacted": {"shape": "a line", "distances_between_neighbours_ang": [2.42], "each_atom's_nearest_in_the_slab_ang": ["Al 2.57, Al 2.66, Al 2.88", "Al 2.57, Al 2.59, Al 2.65, Al 2.67, Al 2.70, Al 2.73"], "heights_over_the_clean_slab's_highest_atom_but_H_ang": [1.81, -0.32], "slab_bonds_parted": {"Al–Al": 11}, "largest_move_of_a_slab_atom_but_H_ang": 2.78, "atoms'_Hirshfeld_moments_muB": [4.4, -3.1], "moment_of_the_cell_muB": 1.1, "work_function_eV": 4.07, "distance_to_its_periodic_image_ang": 10.4, "atoms_from_its_middle_ang": ["Mn 0.23 0.52 1.07", "Mn -0.23 -0.52 -1.07"], "nearest_slab_atoms_ang": ["Al -0.04 3.06 1.33", "Al -1.61 -1.21 -3.12", "Al 1.24 -1.20 -3.09", "Al -0.18 1.22 -3.06", "Al 1.31 2.08 -0.81", "Al -1.58 -2.81 -0.78", "Al 1.19 -2.80 -0.76", "Al -2.94 -0.41 -0.76", "Al 2.52 -0.38 -0.68", "Al -1.55 1.96 -0.68"]}}, "lone_adatom": {"binding_against_the_free_atom_eV": {"r²SCAN+rVV10": 2.14, "RPBE": 1.85, "PBEsol": 2.51}, "in_r²SCAN+rVV10": {"each_atom's_nearest_in_the_slab_ang": ["Al 2.62, Al 2.62, Al 2.64"], "heights_over_the_clean_slab's_highest_atom_but_H_ang": [2.0], "largest_move_of_a_slab_atom_but_H_ang": 0.07, "atoms'_Hirshfeld_moments_muB": [4.7], "moment_of_the_cell_muB": 4.8, "work_function_eV": 3.95}}, "free_atom's_unpaired_electrons": {"r²SCAN+rVV10": 5.0, "RPBE": 5.0, "PBEsol": 5.0}, "clean_slab_in_r²SCAN+rVV10": {"work_function_eV": 4.14}, "notes_on_the_results": {"doubts": ["With 2 Mn a reacted structure lies lower in r²SCAN+rVV10, so the intact ones that the energies use are only metastable."]}, "run_times": ["search for a cluster's structures on the learned potential PET-MAD-S v1.6.0, 2 runs (65 to 66 atoms): 253 to 530 s each on 8 vCPUs (AMD EPYC).", "search for a cluster's structures on the learned potential PET-OMat-S v1.0.0, 2 runs (65 to 66 atoms): 58 to 137 s each on 8 vCPUs (Intel Xeon).", "r²SCAN+rVV10 points of a first look at a cluster (first steps chosen on PET-MAD-S v1.6.0, corrected to them), in the DFT code, 3 runs (65 to 66 atoms): 95 to 194 s each on 8 vCPUs (AMD EPYC 9755).", "r²SCAN+rVV10 points of a first look at a cluster (first steps chosen on PET-OMat-S v1.0.0, corrected to them), in the DFT code, 8 runs (65 to 66 atoms): 77 to 333 s each on 8 vCPUs (AMD EPYC, AMD EPYC 9755, Intel Xeon).", "r²SCAN+rVV10 points that relax a cluster (first steps chosen on PET-OMat-S v1.0.0, corrected to them), in the DFT code, 3 runs (66 atoms): 158 to 302 s each on 8 vCPUs (AMD EPYC, Intel Xeon).", "r²SCAN+rVV10 points that relax a cluster (first steps chosen on PET-MAD-S v1.6.0, corrected to them), in the DFT code, 2 runs (65 to 66 atoms): 143 to 177 s each on 8 vCPUs (Intel Xeon).", "r²SCAN+rVV10 points that relax a cluster, with the search for lower states (first steps chosen on PET-OMat-S v1.0.0, corrected to them), in the DFT code, 3 runs (65 to 66 atoms): 591 to 2,362 s each on 16 vCPUs (Intel Xeon).", "r²SCAN+rVV10 points that relax a cluster, with the search for lower states (first steps chosen on PET-MAD-S v1.6.0, corrected to them), in the DFT code, 2 runs (65 to 66 atoms): 278 to 315 s each on 16 vCPUs (AMD EPYC).", "RPBE points that relax a cluster, with the search for lower states (first steps chosen on PET-OMat-S v1.0.0, corrected to them), in the DFT code (66 atoms): 269 s on 16 vCPUs (AMD EPYC).", "PBEsol points that relax a cluster, with the search for lower states (first steps chosen on PET-OMat-S v1.0.0, corrected to them), in the DFT code (66 atoms): 875 s on 16 vCPUs (Intel Xeon).", "r²SCAN+rVV10 single points of a cluster lifted off its slab, with the search for lower states, in the DFT code (2 atoms): 166 s on 8 vCPUs (Intel Xeon).", "r²SCAN+rVV10 relaxation of a bulk metal in the DFT code (1 atoms): 7 s on 8 vCPUs (AMD EPYC).", "r²SCAN+rVV10 relaxation of a clean slab (64 atoms): 83 s on 16 vCPUs (AMD EPYC).", "test of whether clusters break a slab's bonds, on the learned potential PET-MAD-S v1.6.0 (68 atoms): 122 s on 4 vCPUs (Intel Xeon).", "test of whether clusters break a slab's bonds, on the learned potential PET-OMat-S v1.0.0 (68 atoms): 44 s on 4 vCPUs (Intel Xeon).", "RPBE relaxation of a bulk metal in the DFT code (1 atoms): 6 s on 8 vCPUs (AMD EPYC).", "RPBE relaxation of a clean slab, 2 runs (64 atoms): 8 to 51 s each on 16 vCPUs (AMD EPYC).", "RPBE points that relax a cluster, with the search for lower states (first steps chosen on PET-MAD-S v1.6.0, corrected to them), in the DFT code (65 atoms): 131 s on 16 vCPUs (Intel Xeon).", "PBEsol relaxation of a bulk metal in the DFT code (1 atoms): 5 s on 8 vCPUs (AMD EPYC).", "PBEsol relaxation of a clean slab, 2 runs (64 atoms): 7 to 42 s each on 16 vCPUs (AMD EPYC).", "PBEsol points that relax a cluster, with the search for lower states (first steps chosen on PET-MAD-S v1.6.0, corrected to them), in the DFT code (65 atoms): 98 s on 16 vCPUs (AMD EPYC).", "r²SCAN+rVV10 single point of a clean slab, with the search for lower states, in the DFT code (64 atoms): 169 s on 16 vCPUs (Intel Xeon).", "r²SCAN+rVV10 states of a free atom in the DFT code (1 atoms): 39 s on 8 vCPUs (AMD EPYC).", "RPBE single point of a clean slab, with the search for lower states, in the DFT code (64 atoms): 65 s on 16 vCPUs (AMD EPYC).", "RPBE states of a free atom in the DFT code (1 atoms): 13 s on 8 vCPUs (AMD EPYC).", "PBEsol single point of a clean slab, with the search for lower states, in the DFT code (64 atoms): 65 s on 16 vCPUs (AMD EPYC).", "PBEsol states of a free atom in the DFT code (1 atoms): 10 s on 8 vCPUs (AMD EPYC)."]}